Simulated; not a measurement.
{"series": "Selective deposition: HfCl₄ [hafnium tetrachloride] on a layer of each inhibitor on bare Ru(10-10)", "what_changes": "the inhibitor", "about": "These values are gathered from the members' own records, and the series may have further members that aren't given here. A pair of members is compared in the methods that have both. The methods disagree on it if two put it in opposite orders, each by more than any stated margin, and it's otherwise too close to tell if one is within that margin. Signs are counted likewise. A percentage is null where the mean size is within the margin. Agreement between methods doesn't show that they're right.", "quantities": [{"quantity": "the whole precursor's adsorption energy on the full layer, in eV", "methods_and_checks": ["Plane-wave PAW DFT on slabs in the DFT code. Learned potentials proposed the structures, r²SCAN+rVV10 converged them, and any other method is a single point on those. Energies have no zero-point terms. Each member has the fastest of its searched reactions, by transition-state theory at 250 °C and 10 Pa, so the sort can change along the series. A product can fall back until its by-product leaves, or until a further step uses it up, which is assumed to take a second. An H atom that splits off an arriving molecule on a metal is assumed not to return. The layer is one packing in a small periodic cell, on an ideal slab, and a missing molecule repeats in every cell. A real layer has a range of gaps, and boundaries and dirt, and can spread aside to make room. A co-reactant can also change it, as by hydrolysing a silane's remaining ligands. So these numbers don't say whether a real film grows. No barrier in a layer has been checked against a measurement. Forty cases on layers were searched again, from another seed and with twice the effort. In r²SCAN+rVV10, 76 bound states moved by 0.06 eV on average (5% of the binding), and three were lower by 0.2 to 0.9 eV. 126 reactions' tops moved by 0.15 eV (13% of their mean distance from the gas's level): 12 were lower by 0.2 to 1.3 eV, and 14 higher by 0.2 to 1.0. So the fastest rate at 250 °C moved over a hundredfold on 17 of 75 faces. Both searches share their potentials and their rules for sites, and can miss the same path. These are calculated steps on ideal slabs, and no forecast of whether or where a film grows, even where the methods agree. A rule that we built on such steps called 22 of 50 published cases of selective deposition rightly (44%), where always saying “no selectivity” gets 25."], "members": [{"member": "BuSH [butanethiol]", "r²SCAN+rVV10": -0.34, "rev-vdW-DF2": -0.3, "optB88-vdW": -0.46}, {"member": "SiMe₃(NMe₂) [(dimethylamino)trimethylsilane]", "note": "It binds more strongly beyond a barrier to its entry.", "r²SCAN+rVV10": -0.94, "rev-vdW-DF2": -0.71, "optB88-vdW": -0.92}, {"member": "aniline", "r²SCAN+rVV10": -0.84, "rev-vdW-DF2": -0.65, "optB88-vdW": -0.87}], "agreement": {"margin": 0.1, "all methods": {"on_each_member's_sign": {"agree": 3, "disagree": 0}, "on_each_pair's_order": {"agree": 2, "disagree": 0, "too_close_to_tell": 1}}, "rev-vdW-DF2 against r²SCAN+rVV10": {"on_each_member's_sign": {"agree": 3, "disagree": 0}, "on_each_pair's_order": {"agree": 2, "disagree": 0, "too_close_to_tell": 1}, "mean_difference": 0.153, "mean_absolute_difference_as_percent_of_the_mean_size": 21.7, "mean_absolute_difference_in_changes_between_members_as_percent_of_their_mean_size": 31.7}, "optB88-vdW against r²SCAN+rVV10": {"on_each_member's_sign": {"agree": 3, "disagree": 0}, "on_each_pair's_order": {"agree": 2, "disagree": 0, "too_close_to_tell": 1}, "mean_difference": -0.0433, "mean_absolute_difference_as_percent_of_the_mean_size": 8.0, "mean_absolute_difference_in_changes_between_members_as_percent_of_their_mean_size": 23.3}}}, {"quantity": "the energy of the fastest reaction's top on the full layer, from the reactants, in eV", "methods_and_checks": ["Plane-wave PAW DFT on slabs in the DFT code. Learned potentials proposed the structures, r²SCAN+rVV10 converged them, and any other method is a single point on those. Energies have no zero-point terms. Each member has the fastest of its searched reactions, by transition-state theory at 250 °C and 10 Pa, so the sort can change along the series. A product can fall back until its by-product leaves, or until a further step uses it up, which is assumed to take a second. An H atom that splits off an arriving molecule on a metal is assumed not to return. The layer is one packing in a small periodic cell, on an ideal slab, and a missing molecule repeats in every cell. A real layer has a range of gaps, and boundaries and dirt, and can spread aside to make room. A co-reactant can also change it, as by hydrolysing a silane's remaining ligands. So these numbers don't say whether a real film grows. No barrier in a layer has been checked against a measurement. Forty cases on layers were searched again, from another seed and with twice the effort. In r²SCAN+rVV10, 76 bound states moved by 0.06 eV on average (5% of the binding), and three were lower by 0.2 to 0.9 eV. 126 reactions' tops moved by 0.15 eV (13% of their mean distance from the gas's level): 12 were lower by 0.2 to 1.3 eV, and 14 higher by 0.2 to 1.0. So the fastest rate at 250 °C moved over a hundredfold on 17 of 75 faces. Both searches share their potentials and their rules for sites, and can miss the same path. These are calculated steps on ideal slabs, and no forecast of whether or where a film grows, even where the methods agree. A rule that we built on such steps called 22 of 50 published cases of selective deposition rightly (44%), where always saying “no selectivity” gets 25."], "members": [{"member": "BuSH [butanethiol]", "note": "HfCl₄ → HfCl₃* + Cl*. Its top is a constrained structure, and no saddle. Somewhere on its path inhibitors have moved across the face, with no barrier calculated for that. Somewhere on its path other bonds changed too, or an inhibitor was pushed up.", "r²SCAN+rVV10": 2.61, "rev-vdW-DF2": 2.84, "optB88-vdW": 2.72}, {"member": "SiMe₃(NMe₂) [(dimethylamino)trimethylsilane]", "note": "HfCl₄ → HfCl₄*, between the inhibitors. Its top is a constrained structure, and no saddle.", "r²SCAN+rVV10": -0.51, "rev-vdW-DF2": -0.27, "optB88-vdW": -0.48}, {"member": "aniline", "note": "[C₆H₅N]H* + HfCl₄ → [C₆H₅N]HfCl₃* + HCl, where the inhibitor's group is in square brackets. Its top is a constrained structure, and no saddle.", "r²SCAN+rVV10": 0.72, "rev-vdW-DF2": 0.83, "optB88-vdW": 0.64}], "agreement": {"margin": 0.1, "all methods": {"on_each_member's_sign": {"agree": 3, "disagree": 0}, "on_each_pair's_order": {"agree": 3, "disagree": 0}}, "rev-vdW-DF2 against r²SCAN+rVV10": {"on_each_member's_sign": {"agree": 3, "disagree": 0}, "on_each_pair's_order": {"agree": 3, "disagree": 0}, "mean_difference": 0.193, "mean_absolute_difference_as_percent_of_the_mean_size": 15.1, "mean_absolute_difference_in_changes_between_members_as_percent_of_their_mean_size": 4.2}, "optB88-vdW against r²SCAN+rVV10": {"on_each_member's_sign": {"agree": 3, "disagree": 0}, "on_each_pair's_order": {"agree": 3, "disagree": 0}, "mean_difference": 0.02, "mean_absolute_difference_as_percent_of_the_mean_size": 5.7, "mean_absolute_difference_in_changes_between_members_as_percent_of_their_mean_size": 6.1}}}, {"quantity": "the whole precursor's adsorption energy on the layer with one molecule missing, in eV", "methods_and_checks": ["Plane-wave PAW DFT on slabs in the DFT code. Learned potentials proposed the structures, r²SCAN+rVV10 converged them, and any other method is a single point on those. Energies have no zero-point terms. Each member has the fastest of its searched reactions, by transition-state theory at 250 °C and 10 Pa, so the sort can change along the series. A product can fall back until its by-product leaves, or until a further step uses it up, which is assumed to take a second. An H atom that splits off an arriving molecule on a metal is assumed not to return. The layer is one packing in a small periodic cell, on an ideal slab, and a missing molecule repeats in every cell. A real layer has a range of gaps, and boundaries and dirt, and can spread aside to make room. A co-reactant can also change it, as by hydrolysing a silane's remaining ligands. So these numbers don't say whether a real film grows. No barrier in a layer has been checked against a measurement. Forty cases on layers were searched again, from another seed and with twice the effort. In r²SCAN+rVV10, 76 bound states moved by 0.06 eV on average (5% of the binding), and three were lower by 0.2 to 0.9 eV. 126 reactions' tops moved by 0.15 eV (13% of their mean distance from the gas's level): 12 were lower by 0.2 to 1.3 eV, and 14 higher by 0.2 to 1.0. So the fastest rate at 250 °C moved over a hundredfold on 17 of 75 faces. Both searches share their potentials and their rules for sites, and can miss the same path. These are calculated steps on ideal slabs, and no forecast of whether or where a film grows, even where the methods agree. A rule that we built on such steps called 22 of 50 published cases of selective deposition rightly (44%), where always saying “no selectivity” gets 25."], "members": [{"member": "BuSH [butanethiol]", "r²SCAN+rVV10": -0.45, "rev-vdW-DF2": -0.37, "optB88-vdW": -0.57}, {"member": "SiMe₃(NMe₂) [(dimethylamino)trimethylsilane]", "r²SCAN+rVV10": -3.61, "rev-vdW-DF2": -3.23, "optB88-vdW": -3.18}, {"member": "aniline", "r²SCAN+rVV10": -1.72, "rev-vdW-DF2": -1.43, "optB88-vdW": -1.6}], "agreement": {"margin": 0.1, "all methods": {"on_each_member's_sign": {"agree": 3, "disagree": 0}, "on_each_pair's_order": {"agree": 3, "disagree": 0}}, "rev-vdW-DF2 against r²SCAN+rVV10": {"on_each_member's_sign": {"agree": 3, "disagree": 0}, "on_each_pair's_order": {"agree": 3, "disagree": 0}, "mean_difference": 0.25, "mean_absolute_difference_as_percent_of_the_mean_size": 13.0, "mean_absolute_difference_in_changes_between_members_as_percent_of_their_mean_size": 9.5}, "optB88-vdW against r²SCAN+rVV10": {"on_each_member's_sign": {"agree": 3, "disagree": 0}, "on_each_pair's_order": {"agree": 3, "disagree": 0}, "mean_difference": 0.143, "mean_absolute_difference_as_percent_of_the_mean_size": 11.6, "mean_absolute_difference_in_changes_between_members_as_percent_of_their_mean_size": 17.4}}}, {"quantity": "the energy of the fastest reaction's top on the layer with one molecule missing, from the reactants, in eV", "methods_and_checks": ["Plane-wave PAW DFT on slabs in the DFT code. Learned potentials proposed the structures, r²SCAN+rVV10 converged them, and any other method is a single point on those. Energies have no zero-point terms. Each member has the fastest of its searched reactions, by transition-state theory at 250 °C and 10 Pa, so the sort can change along the series. A product can fall back until its by-product leaves, or until a further step uses it up, which is assumed to take a second. An H atom that splits off an arriving molecule on a metal is assumed not to return. The layer is one packing in a small periodic cell, on an ideal slab, and a missing molecule repeats in every cell. A real layer has a range of gaps, and boundaries and dirt, and can spread aside to make room. A co-reactant can also change it, as by hydrolysing a silane's remaining ligands. So these numbers don't say whether a real film grows. No barrier in a layer has been checked against a measurement. Forty cases on layers were searched again, from another seed and with twice the effort. In r²SCAN+rVV10, 76 bound states moved by 0.06 eV on average (5% of the binding), and three were lower by 0.2 to 0.9 eV. 126 reactions' tops moved by 0.15 eV (13% of their mean distance from the gas's level): 12 were lower by 0.2 to 1.3 eV, and 14 higher by 0.2 to 1.0. So the fastest rate at 250 °C moved over a hundredfold on 17 of 75 faces. Both searches share their potentials and their rules for sites, and can miss the same path. These are calculated steps on ideal slabs, and no forecast of whether or where a film grows, even where the methods agree. A rule that we built on such steps called 22 of 50 published cases of selective deposition rightly (44%), where always saying “no selectivity” gets 25."], "members": [{"member": "BuSH [butanethiol]", "note": "[C₄H₉S]* + HfCl₄ → Cl* + [C₄H₉S]HfCl₃, where the inhibitor's group is in square brackets. Its top is a constrained structure, and no saddle.", "r²SCAN+rVV10": 1.55, "rev-vdW-DF2": 1.92, "optB88-vdW": 1.86}, {"member": "SiMe₃(NMe₂) [(dimethylamino)trimethylsilane]", "note": "HfCl₄ → HfCl₃* + Cl*.", "r²SCAN+rVV10": -3.38, "rev-vdW-DF2": -3.02, "optB88-vdW": -2.97}, {"member": "aniline", "note": "HfCl₄ → HfCl₃* + Cl*.", "r²SCAN+rVV10": -1.27, "rev-vdW-DF2": -1.02, "optB88-vdW": -1.15}], "agreement": {"margin": 0.1, "all methods": {"on_each_member's_sign": {"agree": 3, "disagree": 0}, "on_each_pair's_order": {"agree": 3, "disagree": 0}}, "rev-vdW-DF2 against r²SCAN+rVV10": {"on_each_member's_sign": {"agree": 3, "disagree": 0}, "on_each_pair's_order": {"agree": 3, "disagree": 0}, "mean_difference": 0.327, "mean_absolute_difference_as_percent_of_the_mean_size": 15.8, "mean_absolute_difference_in_changes_between_members_as_percent_of_their_mean_size": 2.4}, "optB88-vdW against r²SCAN+rVV10": {"on_each_member's_sign": {"agree": 3, "disagree": 0}, "on_each_pair's_order": {"agree": 3, "disagree": 0}, "mean_difference": 0.28, "mean_absolute_difference_as_percent_of_the_mean_size": 13.5, "mean_absolute_difference_in_changes_between_members_as_percent_of_their_mean_size": 5.9}}}]}